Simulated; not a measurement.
{"reaction": "MoOCl3 + Al(CH3)3 → MoO(CH3)Cl2 + Al(CH3)2Cl", "what": "Exchange of ligands in the gas: Cl on Mo changes places with CH3 on the Al of Al(CH3)3.", "about": "One reaction of two uncharged molecules in the gas. The first is a precursor for atomic layer or chemical vapour deposition, a fragment of one or the product of its earlier exchanges, and the other a co-reactant, etchant, by-product or radical that it may meet. Such reactions run where doses overlap, and are only analogues of those on a surface. The reaction was listed by rule, so the same pair may react faster in another way, and its molecules may never have been made. Each is taken as a monomer, though some, such as BH3 and many of Al's, dimerise. Formulas show which atoms are joined, and no multiple bonds.", "method": {"program": "PySCF 2.15.1, in Gaussian basis sets with density fitting. Elements beyond Kr have scalar-relativistic core potentials, and lighter ones no relativity.", "search": "The learned potential OrbMol-v2 searched each molecule's shapes, conformers and spins. It sought the path from random guesses with the bonds half made, and by drawing the free molecules together, and followed each saddle down on both sides. Isomers of one complex are taken to interconvert freely.", "structures": "The lowest few forms of each molecule and the lowest path's saddles were relaxed in ωB97X-D3(BJ), in def2-TZVP with def2-SVP on C and H. So were that path's intermediates, and the reactants' complex and the deepest one where the potential binds them by over 34 kJ/mol, in one whole spin. That functional also gave the harmonic vibrations (by finite differences), the dipoles, the Mayer bond orders and the Hirshfeld charges, whose free atoms are spherical, spin-restricted Hartree–Fock ones.", "energies": "Single points on those structures in def2-TZVPD, with no counterpoise correction. ωB97M-V is the main method, and each molecule has the spin that is lowest in it. Open shells are unrestricted, and so is a singlet saddle, pair's complex or molecule with a partly filled d shell, where ωB97X-D3(BJ) finds that lower. Those states were tested for stability only in that functional, from which the others start. The d⁰ molecules of Cr, Ru and Os were tested too, unless a doubt says otherwise, but are taken as open shells only where all four functionals prefer that by 8 kJ/mol or more, since exact exchange favours it. Other singlet molecules are restricted and untested. r²SCAN has no exact exchange, and usually puts barriers too low. Spin–orbit coupling is left out, but for the levels of free O, OH and halogen atoms, which are from separate first-order PBE0 runs in our DFT code.", "CCSD(T)": "On restricted Hartree–Fock orbitals with a frozen core, in def2-TZVPP, plus MP2's change on going to def2-QZVPP. It isn't extrapolated to a complete basis. Transition metals' outer s and p shells, and the d shells of Ga to Br and In to I, are correlated in these valence bases with no counterpoise correction, which overbinds their saddles and complexes (by up to 26 kJ/mol, or 39%, in a few tests in MP2).", "thermal_terms": "Ideal gases at 1 bar, of rigid rotors with unscaled harmonic vibrations, each in one conformer. The entropy of modes under about 100 cm⁻¹ is damped by Grimme's formula. All the methods share these terms.", "rates": "Transition-state theory from the free reactants over each saddle, with Eckart's tunnelling. That is in series with their meeting, as hard spheres 5 Å across, and with the products' parting, by detailed balance with such a meeting (or for a single product, with its falling apart at kT/h). They're forward rates, in the limit of high pressure, with any complex in a steady state. An error of 10 kJ/mol changes one eightfold at 300 °C. The shared entropies' error can be tenfold too, and isn't in the spread."}, "known_errors": ["Against measurements on small molecules, ωB97M-V missed three of our five marks. Its reaction enthalpies are off by 7 kJ/mol on average (8%) in 27 cases with no transition metal, which passed, and by 20 (24%) in 14 with one, which missed. Its 16 rates of abstraction are off threefold on average, which passed. Its 12 other rates are off twentyfold, and their changes between like cases by 106%, which missed. The worst are its only two of transition metals: Ti(NMe2)4 with NH3 is ten million times too slow, for no known reason, and Fe(CO)4 with H2, which changes spin, 20,000 times too fast. Its 20 activation energies are off by 7 kJ/mol (42%), which missed. In that order CCSD(T), which lacks that Ti case, is off by 6%, 16%, elevenfold, eightfold and 21%. Four more cases have no calculated rate. Nearly all the rates are of silanes and germanes, and none is of Mo, W, Ru, Rh or Ir, nor of an exchange between centres, a silylation, an addition to an oxo or a transfer of O.", "In 47 random cases with a rate, most of them small, a separate search from other random starts gave one over ten times higher in 1 (2%), by 300,000 times, and over ten times lower in 2.", "DFT refines only the potential's lowest saddle for a stage, unless that fails. "], "molecules": {"MoOCl3": {"spin": "doublet", "reacting_bonds": ["Mo–Cl 2.24 Å, order 1.09"], "charges_e": ["Mo +0.76"], "dipole_D": 0.93, "symmetry_number": 1}, "Al(CH3)3": {"spin": "singlet", "reacting_bonds": ["Al–C 1.96 Å, order 1.05"], "dipole_D": 0.01, "symmetry_number": 6}, "MoO(CH3)Cl2": {"spin": "doublet", "reacting_bonds": ["Mo–C 2.08 Å, order 1.12"], "charges_e": ["Mo +0.76"], "dipole_D": 0.95, "symmetry_number": 1}, "Al(CH3)2Cl": {"spin": "singlet", "reacting_bonds": ["Al–Cl 2.11 Å, order 1.14"], "charges_e": ["Al +0.58"], "dipole_D": 2.18, "symmetry_number": 2}}, "reaction_enthalpy_at_298_K_kJ_mol": {"ωB97M-V": -81.8, "PW6B95-D3(BJ)": -76.0, "PBE0-D3(BJ)": -77.1, "r²SCAN-D4": -73.7, "CCSD(T)": -83.6, "range": "9.9 kJ/mol, 13% of their mean size", "signs": "agree"}, "of_which_zero_point_kJ_mol": 3.8, "reaction_entropy_at_298_K_J_mol_K": -2.1, "ωB97M-V_reaction_free_energy_at_1_bar_kJ_mol": {"100 °C": -81.6, "200 °C": -82.2, "300 °C": -82.9, "400 °C": -83.8}, "paths": [{"whole_spin": "doublet", "tries": 64, "path": "The lowest found. A lower one may exist.", "stages": [{"no_barrier": "On the potential the free reactants can fall together into the products' complex with no barrier. ωB97X-D3(BJ) single points at 20 places on that approach, from -9 to -199 kJ/mol over those molecules in their lowest spins, show none over 4 kJ/mol, though one between two of them wouldn't show, and that functional and basis tend to bind more than ωB97M-V does."}], "lowest_complexes_found": [{"what": "the products' complex", "enthalpy_over_the_free_reactants_at_298_K_kJ_mol": {"ωB97M-V": -186.4, "PW6B95-D3(BJ)": -179.7, "PBE0-D3(BJ)": -181.4, "r²SCAN-D4": -172.5, "range": "13.9 kJ/mol, 8% of their mean size", "signs": "agree"}, "entropy_at_298_K_J_mol_K": -192.4, "parting": ["Mo–Cl 2.49 Å, order 0.59", "Al–C 4.89 Å, order 0.00"], "forming": ["Mo–C 2.11 Å, order 1.09", "Al–Cl 2.28 Å, order 0.61"], "other_bonds_between_the_two": ["Cl–Al 2.31 Å, order 0.56"], "charge_on_the_first_reactants_atoms_e": 0.04, "spin_on_them": 0.96}, {"what": "the reactants' complex", "enthalpy_over_the_free_reactants_at_298_K_kJ_mol": {"ωB97M-V": -98.6, "PW6B95-D3(BJ)": -101.6, "PBE0-D3(BJ)": -101.5, "r²SCAN-D4": -98.5, "range": "3.1 kJ/mol, 3% of their mean size", "signs": "agree"}, "entropy_at_298_K_J_mol_K": -206.9, "parting": ["Mo–Cl 2.28 Å, order 1.10", "Al–C 2.22 Å, order 0.40"], "forming": ["Mo–C 2.24 Å, order 0.80", "Al–Cl 3.90 Å, order 0.00"], "other_bonds_between_the_two": ["O–Al 1.92 Å, order 0.53"], "charge_on_the_first_reactants_atoms_e": -0.12, "spin_on_them": 0.98}]}], "rates": {"no_saddle": "The methods enter only by the reaction's free energy, so their agreement says nothing of the rate's error.", "°C": [100, 200, 300, 400], "log10_rate_constant_cm3_per_molecule_and_s": {"hard spheres": [-9.5, -9.5, -9.4, -9.4]}, "ωB97M-V_log10_chance_per_collision": [0.0, 0.0, 0.0, 0.0], "ωB97M-V_limited_at_300_°C_by": "the reactants' meeting, so this is only a ceiling, and the need to line up can make the real rate far lower"}, "run_times": ["search over shapes, conformers and spins, with the learned potential OrbMol-v2, 4 runs (5 to 13 atoms): 15 to 28 s each on 4 vCPUs (AMD EPYC).", "ωB97X-D3(BJ) relaxations and vibrations, and single points in four functionals, in PySCF, 2 runs (5 to 8 atoms): 859 to 895 s each on 16 vCPUs (AMD EPYC, Intel Xeon).", "ωB97X-D3(BJ) relaxations and vibrations, and single points in four functionals, in PySCF, 2 runs (10 to 13 atoms): 141 to 320 s each on 4 vCPUs (AMD EPYC).", "search for a reaction's path, with the learned potential OrbMol-v2 (18 atoms): 453 s on 16 vCPUs (AMD EPYC).", "ωB97X-D3(BJ) single points along a path, in PySCF (18 atoms): 1,849 s on 16 vCPUs (Intel Xeon).", "ωB97X-D3(BJ) relaxation of a complex, its vibrations, and single points in four functionals, in PySCF, 2 runs (18 atoms): 1,989 to 2,317 s each on 16 vCPUs (AMD EPYC).", "CCSD(T) in a triple-zeta basis, and MP2 in that and a quadruple-zeta one, in PySCF, 2 runs (5 to 8 atoms): 1,049 to 3,519 s each on 16 vCPUs (AMD EPYC).", "CCSD(T) in a triple-zeta basis, and MP2 in that and a quadruple-zeta one, in PySCF, 2 runs (10 to 13 atoms): 167 to 398 s each on 8 vCPUs (AMD EPYC)."]}